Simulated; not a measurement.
{"series": "Single impacts of Xe on bare Pt(111), at 45° from the normal, aimed at point 12 of an evenly scattered sequence", "what_changes": "the impact's energy", "about": "These values are gathered from the members' own records, and the series may have further members that aren't given here. A pair of members is compared in the methods that have both. The methods disagree on it if two put it in opposite orders, each by more than any stated margin, and it's otherwise too close to tell if one is within that margin. Signs are counted likewise. A percentage is null where the mean size is within the margin. Agreement between methods doesn't show that they're right.", "quantities": [{"quantity": "the share of its energy that the projectile takes away, in %", "methods_and_checks": ["Each value is from one trajectory of a neutral atom into a slab at rest, by Born–Oppenheimer dynamics in VASP in the functional that is named. In r²SCAN this method passed our check against measured scattering and trapping of noble gases on Pt and W, which doesn't test damage or sputtering. The periodic cells are small, which can change what leaves and the damage. Such cells were tested against much larger ones with Ar, on a learned potential. Where either cell lost an atom off its top, both lost as many in about 70%. The counts of broken bonds differed by 28% of their mean. Bonds are judged by distance."], "members": [{"member": "4 eV", "note": "In r²SCAN: The Xe is reflected, and keeps 2.49 eV (62.2% of its energy). Nothing else leaves within 448 fs. No bond is left broken or new.", "r²SCAN": 62.2}, {"member": "6.8 eV", "note": "In r²SCAN: The Xe is reflected, and keeps 4.11 eV (60.5% of its energy). Nothing else leaves within 429 fs. No bond is left broken or new.", "r²SCAN": 60.5}, {"member": "14.3 eV", "note": "In r²SCAN: The Xe is reflected, and keeps 8.66 eV (60.6% of its energy). Nothing else leaves within 355 fs. No bond is left broken or new.", "r²SCAN": 60.6}]}, {"quantity": "the projectile's greatest depth beneath the host's highest atom, in Å", "methods_and_checks": ["Each value is from one trajectory of a neutral atom into a slab at rest, by Born–Oppenheimer dynamics in VASP in the functional that is named. In r²SCAN this method passed our check against measured scattering and trapping of noble gases on Pt and W, which doesn't test damage or sputtering."], "members": [{"member": "4 eV", "r²SCAN": -2.11}, {"member": "6.8 eV", "r²SCAN": -1.99}, {"member": "14.3 eV", "r²SCAN": -1.8}]}, {"quantity": "the greatest kinetic energy of any of the slab's atoms, in eV", "methods_and_checks": ["Each value is from one trajectory of a neutral atom into a slab at rest, by Born–Oppenheimer dynamics in VASP in the functional that is named. In r²SCAN this method passed our check against measured scattering and trapping of noble gases on Pt and W, which doesn't test damage or sputtering."], "members": [{"member": "4 eV", "r²SCAN": 0.76}, {"member": "6.8 eV", "r²SCAN": 1.55}, {"member": "14.3 eV", "r²SCAN": 3.64}]}, {"quantity": "the potential energy at the step with the greatest force on the projectile, in eV", "methods_and_checks": ["Single points in VASP on structures from one r²SCAN trajectory for each member, counted from the slab at rest and the projectile far away. All the methods share those structures, and what an impact leaves is partly chance, so their agreement doesn't make a jump between members a trend. No such energy has been checked against a measurement."], "members": [{"member": "4 eV", "r²SCAN": 1.63, "r²SCAN+rVV10": 1.32, "PBEsol": 1.22, "RPBE": 2.35}, {"member": "6.8 eV", "r²SCAN": 2.63, "r²SCAN+rVV10": 2.32, "PBEsol": 2.17, "RPBE": 3.4}, {"member": "14.3 eV", "r²SCAN": 5.1, "r²SCAN+rVV10": 4.78, "PBEsol": 4.54, "RPBE": 5.96}], "agreement": {"margin": 0.2, "all methods": {"on_each_member's_sign": {"agree": 3, "disagree": 0}, "on_each_pair's_order": {"agree": 3, "disagree": 0}}, "r²SCAN+rVV10 against r²SCAN": {"on_each_member's_sign": {"agree": 3, "disagree": 0}, "on_each_pair's_order": {"agree": 3, "disagree": 0}, "mean_difference": -0.313, "mean_absolute_difference_as_percent_of_the_mean_size": 10.0, "mean_absolute_difference_in_changes_between_members_as_percent_of_their_mean_size": 0.3}, "PBEsol against r²SCAN": {"on_each_member's_sign": {"agree": 3, "disagree": 0}, "on_each_pair's_order": {"agree": 3, "disagree": 0}, "mean_difference": -0.477, "mean_absolute_difference_as_percent_of_the_mean_size": 15.3, "mean_absolute_difference_in_changes_between_members_as_percent_of_their_mean_size": 4.3}, "RPBE against r²SCAN": {"on_each_member's_sign": {"agree": 3, "disagree": 0}, "on_each_pair's_order": {"agree": 3, "disagree": 0}, "mean_difference": 0.783, "mean_absolute_difference_as_percent_of_the_mean_size": 25.1, "mean_absolute_difference_in_changes_between_members_as_percent_of_their_mean_size": 4.0}}}]}